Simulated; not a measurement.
{"formula": "Sr3MgGe2O8", "space_group": "C2/c", "property": "orbital make-up of the electronic states", "method": {"name": "r²SCAN, with Löwdin's projections of the states", "program": "our DFT code", "known_error": "In our tests on 61 crystals, our DFT code and VASP agreed within 0.05 eV on a centre and 1 point on a share nine times in ten, but another choice of orbitals often changes a share by 10 to 60% of itself, and typically moves a centre by 0.1 eV, or by 0.3 for an early metal's d and 0.7 for a metal's p."}, "notes": ["Our DFT code projects the states on free atoms' orbitals, made orthogonal by Löwdin's method, and our own script averages over energy, so counts and shares are approximate.", "A shell's centre is the mean energy of the middle 80% of its filled states, over all its element's atoms, and its marks are the means around their 10% and 90% points. Its count includes its share of the bonds, so a formally empty shell has one too.", "What a shell has below the lowest energy that is counted, as in the 2s bands of N, O and F, is left out, so its count can be short.", "Energies are from the valence-band top, and states are counted down to −12 eV, or −17 for Ge 4s. A shell may have gaps between its marks, so its centre is a mean and needn't be a level. Weight in a distant band can pull a mark far out, and the centre too.", "The shares of the highest filled and the lowest empty state are means over any states that are degenerate with them. Those within 0.3 eV can differ, since a flatter band nearby can outweigh that state.", "The empty d shell of Sr is projected on for the shares, and not for the counts.", "The d shell of Sr is wide enough to take in part of the neighbours' states, so its weight in the filled states can be too high.", "The remaining notes are on the crystal's structure and ground state.", "The gap in r²SCAN is typically 20 to 30% too narrow, by our tests."], "caution": "Some of these results are doubtful; see the notes after them.", "structure": {"cell": {"a": 9.614, "b": 5.608, "c": 14.072, "beta": 90.97}, "sites": [["Sr", "4e", 0, 0.0624, 0.25], ["Sr", "8f", 0.1732, 0.4804, 0.5846], ["Mg", "4a", 0, 0, 0], ["Ge", "8f", 0.1592, 0.4819, 0.8616], ["O", "8f", 0.0609, 0.2234, 0.8812], ["O", "8f", 0.0748, 0.2878, 0.4259], ["O", "8f", 0.1784, 0.4051, 0.2484], ["O", "8f", 0.1826, 0.0507, 0.075]], "relaxed_in": "r²SCAN", "starting_structure": "a guess, made by putting other elements into another crystal's structure, and relaxing or resizing it with learned potentials"}, "values": {"filled_shells": {"Ge 4s": {"electrons_per_atom": 0.5, "centre_eV": -6.25, "lower_mark_eV": -7.4, "upper_mark_eV": -5.7}, "Ge 4p": {"electrons_per_atom": 1.0, "centre_eV": -3.31, "lower_mark_eV": -4.0, "upper_mark_eV": -2.1}, "O 2p": {"electrons_per_atom": 5.2, "centre_eV": -1.6, "lower_mark_eV": -4.2, "upper_mark_eV": -0.3}}, "shares_within_0.3_eV_of_the_valence_band_top_percent": {"O 2p": 96, "Sr 4d": 2, "the rest": 2}, "shares_within_0.3_eV_of_the_conduction_band_bottom_percent": {"O 2p": 12, "Ge 4s": 11, "Sr 4d": 3, "Ge 4p": 2, "the rest": 72}, "shares_of_the_highest_filled_state_percent": {"O 2p": 96, "Sr 4d": 2, "the rest": 1}, "shares_of_the_lowest_empty_state_percent": {"Ge 4s": 11, "O 2p": 9, "Sr 4d": 2, "Ge 4p": 2, "the rest": 76}}, "ground_state": {"method": "r²SCAN", "program": "our DFT code", "energy_above_hull_meV_per_atom": 1, "magnetic_order": "none"}, "notes_on_the_results": {"notes": ["The rest of the states lies in shells that aren't named, such as most elements' outer s, or in no orbital, as between the atoms. At the conduction-band bottom it is so large that the named shells are a poor description. Most metals' empty p shells aren't projected on, so their neighbours' counts and shares take in part of that weight."]}, "run_times": {"this_property": ["Our DFT code, r²SCAN single point with density of states, 2 runs (28 atoms, 75 k-points, 576-point k-mesh for the density of states): 62 to 91 s each on 16 vCPUs (AMD EPYC).", "Of these, the runs added for the analysis of the shells (methods run: r²SCAN) used 17 vCPU-minutes.", "Of these, the runs added for the analysis of the band edges (methods run: r²SCAN) used 24 vCPU-minutes.", "A calculation may also rest on runs that weren't added for it."]}}